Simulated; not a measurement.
{"formula": "Y8Ge5Bi", "space_group": "I-4", "property": "plasma frequency and Fermi velocity", "method": {"name": "r²SCAN", "program": "The DFT code and BoltzTraP2 26.3.1", "known_error": "In our tests on 28 metals, its plasma frequencies missed the measured ones by 13% in the median and were mostly too high, most of all in the magnets Fe and FeSn, at 1.7 and 2.6 times the measured."}, "notes": ["BoltzTraP2 interpolated the bands from 242 irreducible k-points. The sums over the Fermi surface are at 300 K, without spin–orbit coupling. The plasma frequency is Drude's, unscreened. All electrons are taken to have one mean free path λ, which isn't calculated. Correlations that make electrons heavier are left out.", "These are the figures of the magnetic order that is given, and can change much with that order."], "caution": "The crystal's structure or ground state is in some doubt; see the notes after the results.", "values": {"plasma_frequency_eV": 1.34, "rms_fermi_velocity_1e5_m_per_s": 1.81, "resistivity_times_mean_free_path_1e-16_ohm_m2": 55.9, "lowest_plasma_frequency_eV": 1.19, "highest_plasma_frequency_eV": 1.6, "resistivity_times_mean_free_path_along_best_axis_1e-16_ohm_m2": 40.6, "resistivity_times_mean_free_path_along_worst_axis_1e-16_ohm_m2": 68.8, "spin_polarisation_of_current_percent": 65}, "structure": {"cell": {"a": 8.983, "c": 8.86}, "sites": [["Y", "8g", 0.0643, 0.3109, 0.9346], ["Y", "8g", 0.0693, 0.1704, 0.3144], ["Ge", "2a", 0, 0, 0], ["Ge", "8g", 0.1301, 0.2502, 0.624], ["Bi", "2c", 0, 0.5, 0.25]], "relaxed_in": "r²SCAN", "starting_structure": "a guess, made by putting other elements into a known structure and scaling its cell"}, "ground_state": {"method": "r²SCAN", "program": "dft", "energy_above_hull_meV_per_atom": 26, "magnetic_order": "ferromagnetic", "kind_of_order_is_decided_in_this_method": false}, "notes_on_the_results": {"notes": ["The plasma frequency is 1.19 eV in the ab plane and 1.60 along c, with a root mean square of 1.34.", "The resistivity times λ is 68.8 × 10⁻¹⁶ Ω m² in the ab plane and 40.6 along c, with a harmonic mean of 55.9.", "The mean plasma frequency is 1.21 eV for the majority spin and 0.56 eV for the minority spin, which add in squares. In these sums the two spins have 0.39 and 0.14 states per eV and atom, with root-mean-square velocities of 1.93 and 1.46 × 10⁵ m/s. With one relaxation time, the current's spin polarisation is 65%, in favour of the majority spin.", "The remaining notes are on the crystal's structure and ground state.", "The magnetic order is undecided, since no order with opposed spins was tried. DFT often gives a metal weak moments that the real one lacks, so this one's may not be real."]}, "run_times": {"this_property": ["r²SCAN single point with band energies, 5 runs (14 atoms, 256 k-points, spin-polarised): from 47 s (bands at 36 k-points) to 1.7 min (bands at 320 k-points) on 16 vCPUs (AMD EPYC), summing to 6.4 min.", "BoltzTraP2, band interpolation and Boltzmann transport, 3 runs (14 atoms, 18 bands): from 4 s (36 irreducible k-points) to 4 s (242 irreducible k-points) on 4 vCPUs (Intel Xeon), summing to 12 s.", "Together these used 1.7 vCPU-hours."]}}